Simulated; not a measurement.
{"formula": "AuTi2S4", "space_group": "Fd-3m", "property": "magnetocrystalline anisotropy and orbital moments", "method": {"name": "r²SCAN with spin–orbit coupling, by second variation with a local stand-in for r²SCAN's exchange–correlation kernel in the spins' response", "program": "dft", "known_error": "We haven't tested its orbital moments against measurements."}, "notes": ["Orbital moments are means over a site's atoms, within atomic spheres, in second variation, and positive where parallel to the atom's spin.", "The finest k-mesh has 125 points, with 151 empty bands and a smearing of 0.1 eV.", "The remaining notes are on the crystal's structure and ground state.", "Without a U, r²SCAN can turn an insulating sulfide or selenide with moments into a metal, as r²SCAN did GaV₄S₈ in our tests, though most such metals had no gap in HSE06 either."], "caution": "The crystal's structure or ground state is in some doubt; see the notes after the results.", "values": {"anisotropy_constant_MJ_per_m3": null, "spin_magnetisation_T": 0.07, "orbital_moments_μB": {"spins along a": {"Au": 0.008, "Ti": -0.005}}}, "structure": {"origin_choice": 2, "cell": {"a": 10.26}, "sites": [["Au", "8a", 0.125, 0.125, 0.125], ["Ti", "16d", 0.5, 0.5, 0.5], ["S", "32e", 0.2607, 0.2607, 0.2607]], "relaxed_in": "r²SCAN", "starting_structure": "a guess, made by putting other elements into another crystal's structure, and relaxing or resizing it with learned potentials"}, "ground_state": {"method": "r²SCAN", "program": "dft", "energy_above_hull_meV_per_atom": 88, "magnetic_order": "ferromagnetic"}, "notes_on_the_results": {"notes": ["Spin–orbit coupling is added to the collinear state by second variation. In r²SCAN the spin moments within atomic spheres are Ti 0.37 μB.", "The crystal and its order are cubic, so to second order in the coupling no direction is favoured. The fourth-order constant that is left isn't calculated. In a metal it is usually some hundredths of a MJ/m³, but can be much more where an atom has a large orbital moment.", "The remaining notes are on the crystal's structure and ground state.", "DFT often gives a metal weak moments that the real one lacks, so this one's may not be real."]}, "run_times": {"this_property": ["r²SCAN single point with force-theorem magnetic anisotropy (14 atoms, 5×5×5 k-mesh, spin-polarised): 40 s on 4 vCPUs (AMD EPYC)."]}}